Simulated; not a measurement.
{"formula": "Ni3Cu3In2", "space_group": "Pmmm", "property": "plasma frequency and Fermi velocity", "method": {"name": "r²SCAN", "program": "The DFT code and BoltzTraP2 26.3.1", "known_error": "In our tests on 28 metals, its plasma frequencies missed the measured ones by 13% in the median and were mostly too high, most of all in the magnets Fe and FeSn, at 1.7 and 2.6 times the measured."}, "notes": ["BoltzTraP2 interpolated the bands from 2184 irreducible k-points. The sums over the Fermi surface are at 300 K, without spin–orbit coupling. The plasma frequency is Drude's, unscreened. All electrons are taken to have one mean free path λ, which isn't calculated. Correlations that make electrons heavier are left out."], "values": {"plasma_frequency_eV": 5.08, "rms_fermi_velocity_1e5_m_per_s": 6.21, "resistivity_times_mean_free_path_1e-16_ohm_m2": 12.7, "lowest_plasma_frequency_eV": 4.08, "highest_plasma_frequency_eV": 5.86, "resistivity_times_mean_free_path_along_best_axis_1e-16_ohm_m2": 9.79, "resistivity_times_mean_free_path_along_worst_axis_1e-16_ohm_m2": 16.4}, "structure": {"cell": {"a": 3.768, "b": 3.829, "c": 7.273}, "sites": [["Ni", "1a", 0, 0, 0], ["Ni", "1c", 0, 0, 0.5], ["Ni", "1f", 0.5, 0.5, 0], ["Cu", "1h", 0.5, 0.5, 0.5], ["Cu", "2r", 0, 0.5, 0.2456], ["In", "2s", 0.5, 0, 0.2458]], "relaxed_in": "r²SCAN", "starting_structure": "a guess, made by putting other elements into a known structure and scaling its cell"}, "ground_state": {"method": "r²SCAN", "program": "dft", "energy_above_hull_meV_per_atom": 73, "magnetic_order": "none"}, "notes_on_the_results": {"notes": ["The plasma frequency is 5.86 eV along c, 5.13 along a and 4.08 along b, with a root mean square of 5.08. On their own k-mesh, these sums have 0.34 states per eV and atom at the Fermi level.", "The resistivity times λ is 9.79 × 10⁻¹⁶ Ω m² along c, 13.6 along a and 16.4 along b, with a harmonic mean of 12.7."]}, "run_times": {"this_property": ["r²SCAN single point with band energies (8 atoms, 450 k-points, bands at 132 k-points): 20 s on 4 vCPUs (AMD EPYC).", "r²SCAN single point with band energies, 7 runs (8 atoms, 450 k-points): from 9 s (bands at 336 k-points) to 24 s (bands at 1,092 k-points) on 16 vCPUs (AMD EPYC), summing to 99 s.", "BoltzTraP2, band interpolation and Boltzmann transport, 4 runs (8 atoms, 6 bands): from 9 s (336 irreducible k-points) to 29 s (2,184 irreducible k-points) on 4 vCPUs (AMD EPYC), summing to 62 s.", "Together these used 32 vCPU-minutes."]}}